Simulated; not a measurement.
{"formula": "FrHo5S8", "space_group": "C2/m", "property": "effective masses", "method": {"name": "r²SCAN+rVV10 without spin–orbit coupling or phonons, as the bare bands' conductivity masses, averaged over each edge's carriers at 300 K", "program": "Our DFT code and BoltzTraP2 26.3.1", "known_error": "We have no test with 4f electrons in the core, and in our tests against HSE06 with spin–orbit coupling, r²SCAN's mean masses were 8% off for the electrons of 12 semiconductors and 13% off for the holes of nine, which were mostly too light."}, "notes": ["A carrier's mass is the harmonic mean over directions.", "The distance to the next band is the least at one k-point, among the states within 0.1 eV of the edge.", "Spin–orbit coupling on its heavy atoms can change the masses markedly.", "Real 4f levels, which are left out, can lie within the gap, and then take the place of a band edge.", "Coordinates of k are in the reciprocal axes of the conventional cell.", "The remaining notes are on the crystal's structure and ground state.", "Nearly all the compounds of Fr from which the hull is built are copies of like elements' compounds, so a missing competing phase is likelier than usual.", "Ho is calculated as trivalent, with its 4f electrons held in the core, so their moment and levels are left out. Its PAW file is pslibrary's, regenerated with an added f projector that was set by agreement with VASP.", "The gap in r²SCAN+rVV10 is usually too narrow, but the 4f levels that are left out, above all Pr's and Tb's, can really lie inside a wide gap, and make the real one narrower still.", "The ground state's values with spin–orbit coupling are our DFT code's without it, plus the changes that VASP finds in r²SCAN, since our DFT code can't add it with our PAW files that hold 4f electrons in the core."], "values": {"electron_mass_mₑ": 0.61, "electron_masses_by_direction_mₑ": {"along b": 0.27, "at 30° from the normal to the ab plane": 1.2, "at 7° from [10−1]": 2.2}, "electron_density_of_states_mass_mₑ": 0.85, "effective_density_of_conduction_states_at_300_K_per_cm3": 2e+19, "conduction_bottom_at": "zone-boundary point k = (1, 0, 0)", "distance_to_the_next_conduction_band_eV": 0.43, "hole_mass_mₑ": 1.3, "hole_masses_by_direction_mₑ": {"normal to the bc plane": 0.97, "along b": 1.0, "along c": 3.7}, "hole_density_of_states_mass_mₑ": 2.1, "effective_density_of_valence_states_at_300_K_per_cm3": 7.8e+19, "valence_top_at": "Γ", "distance_to_the_next_valence_band_eV": 0.0}, "structure": {"cell": {"a": 20.131, "b": 3.953, "c": 9.603, "beta": 103.61}, "sites": [["Fr", "2a", 0, 0, 0], ["Ho", "2d", 0, 0.5, 0.5], ["Ho", "4i", 0.157, 0, 0.4514], ["Ho", "4i", 0.2018, 0, 0.841], ["S", "4i", 0.078, 0, 0.6469], ["S", "4i", 0.2717, 0, 0.3534], ["S", "4i", 0.3296, 0, 0.0038], ["S", "4i", 0.4165, 0, 0.6851]], "relaxed_in": "r²SCAN+rVV10", "starting_structure": "a guess, made by putting other elements into another crystal's structure, with its cell estimated from like compounds, by learned potentials and a fit to DFT's volumes"}, "ground_state": {"method": "r²SCAN+rVV10", "program": "our DFT code", "energy_above_hull_meV_per_atom": 1, "magnetic_order_without_4f_moments": "none"}, "run_times": {"this_property": ["Our DFT code, r²SCAN+rVV10 single point with band energies, 6 runs (14 atoms, 24 k-points): from 30 s (bands at 48 k-points) to 62 s (bands at 320 k-points) on 16 vCPUs (Intel Xeon), summing to 4.6 min.", "BoltzTraP2, band interpolation and Boltzmann transport (14 atoms, 6 bands, 806 irreducible k-points): 24 s on 4 vCPUs (AMD EPYC).", "Together these used 75 vCPU-minutes."]}}